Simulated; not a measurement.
{"material": "Fm-3m NiSi₂(111) on P-3m1 Ge₂Sb₂Te₅(0001)", "family": "metals on semiconductors and insulators", "design": {"substrate": "Ge2Sb2Te5", "film": "NiSi2", "fit": 1}, "method": "One abrupt interface between two stoichiometric slabs in vacuum, at 0 K, with the film strained to the substrate. Indices are on the axes of each space group's standard setting. Each crystal was relaxed beforehand in r²SCAN+rVV10 in VASP. The learned potential PET-MAD ranked its faces and endings, and with D3 chose the arrangement, and but for magnetic metals and some other magnets set the film's thinning and inner displacements and each slab's far face, which DFT holds as they are. r²SCAN+rVV10 in our DFT code (PAW, 480 eV, dipole correction) relaxed up to 6 Å on each side of the interface, and the same atoms of each slab alone, for up to three pairs of endings. The values are those of the pair with the highest work of separation less the cost of its two cuts, which is the potential's less what the bare slabs gain in DFT. Band edges are those of the unstrained bulk crystals in HSE06, plus any spin–orbit shift from r²SCAN in VASP, lined up by the atoms' potentials in each slab's middle, and followed to the interface along any field there.", "check_against_measurements": {"summary": "The barriers were compared with published measurements on 249 pairs, whatever face was measured and with a pair's two barriers related by its measured gap, and were 0.45 eV off for electrons and 0.53 for holes (root mean square), with the largest misses on wide gaps. Their differences between two substrates under one metal beat predicting none, though for electrons only narrowly without the gaps of over 5 eV, but those between two metals on one substrate didn't: they were 0.44 eV off against 0.38, though 70% of those measured at 0.2 eV or more had the right sign. The works were compared with those of 62 pairs, mostly from liquid drops on ceramics or glass and then raised by 28% (the median by which the solid metals' calculated surface energies exceed their liquids' measured surface tensions), and were 0.76 J/m² too high on average, most of all on nitrides, SiC and diamond, and their differences were worse than predicting none (1.04 against 0.54 J/m²). The dipole is unchecked. Where two metals' barriers were calculated to differ by 0.65 eV or more, the measured difference was typically a third of that, so a ranking of metals is the calculation's, and may not hold in real contacts. The 25 electron barriers that were calculated at 0.6 eV or less, with 1.5 eV or more for holes, were 0.5 eV too low on average. About a fifth of the library was added after this comparison: most of its magnets, ordered alloys and semimetals, every crystal of over 24 atoms, and those with Pr, Nd or a noble gas. Eleven electron barriers with those metals, seven of them Cr's, were then 0.77 eV off, or 0.43 without Cr on BN, which was 2.2 eV too low. Three more were stopped unfinished.", "properties": {"electron barrier": {"bar": "missed, with an error in a change of substrate of 0.63 eV, against a bar of 0.40 and 1.31 for predicting no change", "least_change_taken_as_resolved": "0.65 eV"}, "hole barrier": {"bar": "missed, with an error in a change of substrate of 0.80 eV, against a bar of 0.40 and 1.71 for predicting no change", "least_change_taken_as_resolved": "0.8 eV"}}, "failed": {"a barrier's change between two metals on one substrate": "an error of 0.44 eV, against a bar of 0.40 and 0.38 for predicting no change", "work of separation": "an error in a change of 1.04 J/m², against a bar of 0.45 and 0.54 for predicting no change"}}, "known_limit": "Against measurements of liquid metals on crystals with a gap, this method's works of separation did worse than predicting no change. They are those of ideal, clean faces, and can be many times the measured ones, above all on diamond, SiC and nitrides.", "warnings": ["Spin–orbit coupling may close or invert Ge₂Sb₂Te₅'s gap, which these edges don't allow for, so they may be out by a few tenths of an eV.", "Ge₂Sb₂Te₅ is a small ordered cell, which stands for a crystal whose mixed atoms are usually disordered. Its gap and band edges may differ from a random one's by a few tenths of an eV.", "Nothing tests how far the two crystals would react in time, or whether this interface could be grown. Other faces, endings or oxygen contents can give very different values."], "caution": "Some of these results are doubtful; see the notes after them.", "substrate": {"formula": "Ge2Sb2Te5", "space_group": "P-3m1", "lattice_lengths_A": [4.243, 4.243, 17.33], "face": "(0001)", "cells_in_the_ending": 1, "outer_planes_before_relaxing": "Te, Sb at 1.7 Å", "on_the_relaxed_bare_face": "each element's outermost atom lies at a depth of 0.0 Å for Te, 1.7 Å for Sb and 5.4 Å for Ge", "hse06_gap_eV": 0.33, "r2scan_rvv10_gap_without_spin_orbit_coupling_eV": 0.37, "spin_orbit_coupling_included": true, "bare_ionisation_energy_eV": 4.66, "bare_electron_affinity_eV": 4.33}, "film": {"formula": "NiSi2", "space_group": "Fm-3m", "lattice_lengths_A": [5.375, 5.375, 5.375], "face": "(111)", "cells_in_the_ending": 1, "outer_planes_before_relaxing": "Si, Ni at 0.8 Å, Si at 1.6 Å", "on_the_relaxed_bare_face": "each element's outermost atom lies at a depth of 0.0 Å for Si and 0.8 Å for Ni", "note": "The lattice lengths are the unstrained crystal's, and the bare levels the strained film's.", "bare_work_function_eV": 4.46}, "fit": "4 cells of NiSi₂(111) on 3 of Ge₂Sb₂Te₅(0001), with [1-10] along [1-100], in 46.8 Å² and 102 atoms; the film is strained by −3.3% and −3.3% in the plane and +2.8% along its normal", "values": {"electron_barrier_eV": -0.07, "hole_barrier_eV": 0.4, "work_of_separation_J_per_m2": 0.54, "shortest_distance_across_A": 2.86, "interface_dipole_eV": 0.19}, "standard_errors": {"electron_barrier_eV": 0.2, "hole_barrier_eV": 0.2, "interface_dipole_eV": 0.2}, "definitions": {"electron_barrier_eV": "The substrate's conduction edge less the Fermi level.", "hole_barrier_eV": "The Fermi level less the substrate's valence edge.", "work_of_separation_J_per_m2": "The energy to part the interface into two relaxed slabs, with the film still strained.", "shortest_distance_across_A": "The shortest distance between an atom of the substrate and one of the film.", "interface_dipole_eV": "How far joining raises the film's levels against the substrate's, from where a common vacuum level puts them.", "standard_errors": "Rough allowances for tied endings, a field in a slab, charge in r²SCAN's bands or a semimetal's gap on the k-mesh. They aren't statistical, and leave out the method's own error."}, "search": ["the learned potential PET-MAD, with D3's dispersion, relaxed 32 placings, and has a work of separation of 0.62 J/m² for this one", "Ge₂Sb₂Te₅ ends, before relaxing and in one cell of its face, in Te, Sb at 1.7 Å", "NiSi₂ ends, before relaxing and in one cell of its face, in Si, Ni at 0.8 Å, Si at 1.6 Å"], "other_endings": [], "bonding": "shortest distance across 2.86 Å (Si–Te, the film's atom first); contacts within 1.17 times their covalent radii and 0.7 Å of both atoms' shortest: Si–Te 6.4 per nm² at 2.86–2.87 Å", "structure": {"cell_A": [[0.0, 7.35, 0.0], [-6.365, -3.675, 0.0], [0.0, 0.0, 60.48]], "symbols": "Te Sb Te Ge Te Ge Te Sb Te Te Sb Te Ge Te Ge Te Sb Te Te Sb Te Ge Te Ge Te Sb Te Te Sb Te Ge Te Ge Te Sb Te Te Sb Te Ge Te Ge Te Sb Te Te Sb Te Ge Te Ge Te Sb Te Si Ni Si Si Ni Si Si Ni Si Si Ni Si Si Ni Si Si Ni Si Si Ni Si Si Ni Si Si Ni Si Si Ni Si Si Ni Si Si Ni Si Si Ni Si Si Ni Si Si Ni Si Si Ni Si", "substrate_atoms": 54, "positions_from_the_learned_potential_A": [[-2.12, 1.23, 7.61], [-4.24, 0.0, 9.32], [-4.24, 2.45, 11.34], [-2.12, 1.22, 12.99], [-4.24, -0.0, 14.71], [-4.24, 2.45, 16.43], [-2.12, 1.22, 18.09], [-4.24, -0.0, 20.12], [-4.24, 2.45, 21.82], [-2.12, 1.22, 24.93], [-4.24, -0.0, 26.64], [-4.24, 2.45, 28.67], [-2.12, 1.22, 30.33], [-4.24, -0.0, 32.04], [-4.24, 2.45, 33.76], [-2.12, 1.2, 35.45], [-4.25, -0.0, 37.47], [-4.19, 2.46, 39.23], [-4.24, -2.45, 7.61], [-6.36, -3.67, 9.32], [-6.36, -1.22, 11.34], [-4.24, -2.45, 12.99], [0.0, 0.0, 14.71], [0.0, 2.45, 16.43], [-4.24, -2.45, 18.09], [0.0, 0.0, 20.12], [0.0, 2.45, 21.82], [-4.24, -2.45, 24.93], [0.0, 0.0, 26.64], [0.0, 2.45, 28.67], [-4.24, -2.45, 30.33], [0.0, 0.0, 32.04], [0.0, 2.45, 33.76], [-4.27, -2.44, 35.45], [-0.0, 7.34, 37.32], [-0.04, 2.49, 39.23], [-6.36, 1.23, 7.61], [-2.12, 3.68, 9.32], [-2.12, -1.22, 11.34], [-6.36, 1.22, 12.99], [-2.12, 3.67, 14.71], [-2.12, 6.12, 16.43], [-6.36, 1.22, 18.09], [-2.12, 3.67, 20.12], [-2.12, 6.12, 21.82], [-6.36, 1.22, 24.93], [-2.12, 3.67, 26.64], [-2.12, 6.12, 28.67], [-6.36, 1.22, 30.33], [-2.12, 3.67, 32.04], [-2.12, 6.12, 33.76], [-6.35, 1.24, 35.45], [-2.13, 3.67, 37.49], [-2.14, 6.07, 39.23], [-1.04, 1.83, 52.87], [-2.1, -0.01, 52.06], [-6.34, 3.67, 51.27], [-2.1, -0.01, 49.76], [-6.35, 3.66, 48.9], [-1.04, 1.83, 48.08], [-6.35, 3.67, 46.57], [-1.04, 1.83, 45.76], [-2.11, 0.0, 44.92], [-1.01, 1.84, 43.39], [-2.12, 0.05, 42.63], [-6.35, 3.67, 41.79], [-1.04, 5.5, 52.87], [-2.1, 3.67, 52.06], [-6.34, -0.01, 51.27], [-2.1, 3.66, 49.76], [-6.35, -0.01, 48.9], [-1.04, 5.5, 48.08], [-6.35, -0.01, 46.57], [-1.05, 5.51, 45.77], [-2.11, 3.67, 44.92], [-1.08, 5.53, 43.39], [-2.11, 3.67, 42.64], [-0.0, 3.64, 41.75], [-4.22, -0.01, 52.87], [-5.28, -1.85, 52.06], [-3.16, 5.5, 51.27], [-5.29, -1.85, 49.76], [-3.16, 5.5, 48.9], [-4.22, -0.01, 48.08], [-3.17, 5.5, 46.57], [-4.23, -0.01, 45.78], [-5.28, -1.85, 44.92], [-4.23, -0.01, 43.39], [-5.24, -1.86, 42.63], [-3.14, 5.51, 41.75], [-4.22, 3.67, 52.87], [-5.28, 1.83, 52.06], [-3.16, 1.83, 51.27], [-5.29, 1.83, 49.76], [-3.16, 1.83, 48.9], [-4.22, 3.66, 48.08], [-3.16, 1.83, 46.57], [-4.23, 3.66, 45.76], [-5.3, 1.82, 44.92], [-4.24, 3.63, 43.39], [-5.33, 1.8, 42.64], [-3.19, 1.86, 41.75]], "relaxed_positions_A": [[-2.12, 1.23, 7.61], [-4.24, 0.0, 9.32], [-4.24, 2.45, 11.34], [-2.12, 1.22, 12.99], [-4.24, 0.0, 14.71], [-4.24, 2.45, 16.43], [-2.12, 1.22, 18.09], [-4.24, 0.0, 20.12], [-4.24, 2.45, 21.82], [-2.12, 1.22, 24.93], [-4.24, 0.0, 26.64], [-4.24, 2.45, 28.67], [-2.12, 1.22, 30.33], [-4.24, 0.0, 32.04], [-4.24, 2.45, 33.76], [-2.12, 1.2, 35.43], [-4.25, -0.0, 37.48], [-4.2, 2.47, 39.24], [-4.24, -2.45, 7.61], [-6.36, -3.67, 9.32], [-6.36, -1.22, 11.34], [-4.24, -2.45, 12.99], [0.0, 0.0, 14.71], [0.0, 2.45, 16.43], [-4.24, -2.45, 18.09], [0.0, 0.0, 20.12], [0.0, 2.45, 21.82], [-4.24, -2.45, 24.93], [0.0, 0.0, 26.64], [0.0, 2.45, 28.67], [-4.24, -2.45, 30.33], [0.0, 0.0, 32.04], [0.0, 2.45, 33.76], [-4.26, -2.43, 35.43], [0.0, 7.35, 37.28], [-0.04, 2.47, 39.23], [-6.36, 1.23, 7.61], [-2.12, 3.68, 9.32], [-2.12, -1.22, 11.34], [-6.36, 1.22, 12.99], [-2.12, 3.67, 14.71], [-2.12, 6.12, 16.43], [-6.36, 1.22, 18.09], [-2.12, 3.67, 20.12], [-2.12, 6.12, 21.82], [-6.36, 1.22, 24.93], [-2.12, 3.67, 26.64], [-2.12, 6.12, 28.67], [-6.36, 1.22, 30.33], [-2.12, 3.67, 32.04], [-2.12, 6.12, 33.76], [-6.34, 1.23, 35.43], [-2.12, 3.67, 37.53], [-2.12, 6.07, 39.23], [-1.05, 1.83, 52.91], [-2.11, -0.01, 52.1], [-6.35, 3.66, 51.32], [-2.11, -0.01, 49.8], [-6.35, 3.66, 48.95], [-1.05, 1.83, 48.13], [-6.35, 3.67, 46.61], [-1.03, 1.84, 45.8], [-2.11, 0.01, 44.95], [-1.02, 1.84, 43.41], [-2.11, 0.03, 42.68], [-6.35, 3.67, 41.86], [-1.05, 5.5, 52.91], [-2.11, 3.66, 52.1], [-6.35, -0.01, 51.32], [-2.11, 3.66, 49.8], [-6.35, -0.01, 48.95], [-1.05, 5.5, 48.13], [-6.35, 0.0, 46.62], [-1.06, 5.51, 45.8], [-2.11, 3.67, 44.94], [-1.07, 5.52, 43.41], [-2.11, 3.67, 42.67], [0.01, 3.66, 41.84], [-4.23, -0.01, 52.91], [-5.29, -1.85, 52.1], [-3.17, 5.5, 51.32], [-5.29, -1.85, 49.8], [-3.17, 5.5, 48.95], [-4.23, -0.01, 48.13], [-3.18, 5.5, 46.62], [-4.23, -0.01, 45.82], [-5.27, -1.85, 44.95], [-4.23, -0.0, 43.42], [-5.26, -1.85, 42.68], [-3.15, 5.51, 41.84], [-4.23, 3.67, 52.91], [-5.29, 1.83, 52.1], [-3.17, 1.83, 51.32], [-5.29, 1.83, 49.8], [-3.17, 1.83, 48.95], [-4.23, 3.66, 48.13], [-3.16, 1.83, 46.62], [-4.23, 3.65, 45.8], [-5.3, 1.82, 44.95], [-4.23, 3.65, 43.41], [-5.31, 1.81, 42.68], [-3.18, 1.85, 41.83]], "largest_force_eV_per_A": 0.012}, "notes_on_the_results": {"warnings": ["The Fermi level has reached r²SCAN's own conduction band, whose carriers hold it back, so the barriers are less sure. The edges are read just behind the relaxed atoms.", "A negative barrier's size isn't reliable, since the edges were corrected after the charge had settled, and the k-mesh misses the band's extremum. It means that there is little or no barrier, and that the other is about the gap."]}, "run_times": ["structure search with the learned potential PET-MAD and D3 (102 atoms): 133 s on 16 vCPUs (AMD EPYC).", "r²SCAN+rVV10 potentials and edges of a bulk crystal in our DFT code (9 atoms): 9 s on 16 vCPUs (AMD EPYC).", "HSE06 band edges of a bulk crystal in our DFT code (9 atoms): 17 s on 16 vCPUs (AMD EPYC).", "r²SCAN+rVV10 relaxation of a slab in our DFT code, 3 runs (48 to 102 atoms): 51 to 578 s each on 16 vCPUs (AMD EPYC, Intel Xeon).", "r²SCAN+rVV10 single point of a slab in our DFT code, 3 runs (48 to 102 atoms): 105 to 717 s each on 16 vCPUs (AMD EPYC, Intel Xeon)."]}